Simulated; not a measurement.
{"property": "nucleation of a metal on a surface: a small cluster", "metal": "Nb", "atoms": 2, "substrate": "TiN(111), with a full layer of F in the places of the next N", "series": ["Nb clusters on TiN(111), with a full layer of F in the places of the next N, by the number of atoms", "Clusters of 2 atoms on TiN(111), with a full layer of F in the places of the next N, by the metal", "Clusters of 2 Nb atoms, by the substrate"], "slab": "The slab was cut from the bulk crystal, with 7 atomic layers, of which 4 are Ti. The lowest 3 are held at the bulk's places. A held layer of O covers its back. Its cell has 108 atoms. The full, ordered layer is an idealised ending.", "method": "Plane-wave PAW DFT, with a dipole correction, a 3×3 k-mesh and 0.15 eV of Gaussian smearing, from which the energies are extrapolated to none. r²SCAN+rVV10 (cutoff 570 eV) chose the structures. RPBE (510 eV) and PBEsol (510 eV) relaxed those again wherever they give a value, with no wider search. All are on r²SCAN+rVV10's lattice. In the DFT code each final energy had a search for lower electronic states with collinear spins, which doesn't try every magnetic order. There is no spin–orbit, zero-point or thermal term, and no vibrations were calculated. The free atom is in each method's lowest state, which needn't be the real atom's.", "search": "The learned potentials PET-MAD-S v1.6.0 and PET-OMat-S v1.0.0 (with D3) and a third one relaxed 430 random, grown and altered starts, and any that split or came within 4.3 Å of its periodic image was dropped. r²SCAN+rVV10 at 450 eV on a 2×2 k-mesh shifted off Γ began to relax 8 of their low structures, and went on with 3, of which 1 had the full settings. A potential also chose some of the relaxations' steps, but every structure here ends on DFT's own forces (at most 0.06 eV/Å, or 0.08 in the other relaxed methods). In RPBE the lone adatom is a lower one, at another site or spin than the one that is printed, from a separate search for its diffusion in the same cell. The clusters had no such search, so that is left out of the agreement on the binding's sign.", "definitions": "On the learned potentials most of this metal's clusters break bonds of this surface, so flat and heaped ones aren't compared. The energies are of the lowest structure that was met by relaxing clusters onto the surface, and include any reaction, so the binding against free atoms is only a lower bound. A positive binding is a gain.", "known_errors": "This method missed our own marks against measurements. In r²SCAN+rVV10, dimers' binding on metals had a median error of 47% (0.09 eV; always guessing the measured median gives 34%), too strong in 6 of 14, with the right sign in 10 of 11 changes over 0.1 eV. Lone atoms' binding, nearly all on metals, had a median error of 26% (0.53 eV; always guessing the measured median gives 15%), too strong in 21 of 26, with the right sign in 48 of 62 changes over 0.1 eV. Whether the flat cluster of six is the lower gave the observed wetting in 50 of 59 pairs, and wrongly said 'wets' in 9 and 'does not wet' in 0, while guessing that metals alone are wetted gets 50. No nitride, silica or passivated face was among these. A search of twice the effort from another seed, on 5 random pairs of this sort, ended over 0.1 eV lower for 3 of 10 structures and as much higher for 1 (by at most 0.6 eV, or 4% of that one's binding against free atoms).", "doubts": ["Some of these results are doubtful; see the notes after them."], "energies_eV": {"binding per atom, against lone adatoms": {"r²SCAN+rVV10": 1.26, "RPBE": 0.7, "PBEsol": 1.45}, "energy per atom over the bulk metal": {"r²SCAN+rVV10": 2.9, "RPBE": 2.56, "PBEsol": 3.0}, "binding per atom, against free atoms": {"r²SCAN+rVV10": 3.86, "RPBE": 3.83, "PBEsol": 4.7}}, "agreement_on_the_sign": {"binding per atom, against lone adatoms": "all 2 methods agree"}, "structures_in_r²SCAN+rVV10": {"surface_cell_ang": [[10.35, 0.0], [-5.17, 8.96]], "lowest": {"shape": "a line", "distances_between_neighbours_ang": [2.41], "each_atom's_nearest_in_the_slab_ang": ["F 1.97, F 2.13", "F 2.04, F 2.10"], "heights_over_the_clean_slab's_highest_atom_but_H_ang": [1.0, 1.07], "slab_bonds_parted": {"F–Ti": 7}, "largest_move_of_a_slab_atom_but_H_ang": 2.25, "bader_charge_e": 1.22, "atoms'_Hirshfeld_moments_muB": [0.0, 0.0], "moment_of_the_cell_muB": 0.0, "work_function_eV": 3.79, "binding_within_the_cluster_lifted_off_and_frozen_eV": 2.8, "binding_of_that_frozen_cluster_to_the_slab_eV": 4.92, "distance_to_its_periodic_image_ang": 8.0, "atoms_from_its_middle_ang": ["Nb 1.20 -0.12 -0.03", "Nb -1.20 0.12 0.03"], "nearest_slab_atoms_ang": ["F 2.21 1.57 0.11", "F -2.02 1.98 -0.04", "F -0.13 -1.42 1.00", "F 1.63 -2.47 -0.98", "Ti -0.12 0.50 -2.34", "Ti 2.41 -0.91 -2.30", "F -3.74 0.45 -1.02", "Ti -2.61 -0.92 -2.22", "Ti 2.36 1.90 -2.03", "Ti -2.54 1.98 -2.06", "F 4.20 -1.01 -1.05"]}}, "lone_adatom": {"binding_against_the_free_atom_eV": {"r²SCAN+rVV10": 2.6, "RPBE": 3.13, "PBEsol": 3.25}, "in_r²SCAN+rVV10": {"each_atom's_nearest_in_the_slab_ang": ["F 1.98, F 2.02"], "heights_over_the_clean_slab's_highest_atom_but_H_ang": [0.9], "slab_bonds_parted": {"F–Ti": 4}, "largest_move_of_a_slab_atom_but_H_ang": 1.59, "bader_charge_e": 0.68, "atoms'_Hirshfeld_moments_muB": [0.6], "moment_of_the_cell_muB": 0.6, "work_function_eV": 4.06}}, "free_atom's_unpaired_electrons": {"r²SCAN+rVV10": 5.0, "RPBE": 5.0, "PBEsol": 5.0}, "bulk_metal_cohesive_energy_eV": {"r²SCAN+rVV10": 6.76, "RPBE": 6.39, "PBEsol": 7.7}, "clean_slab_in_r²SCAN+rVV10": {"work_function_eV": 4.28}, "notes_on_the_results": {"doubts": ["On the learned potentials, bonds of the slab parted under 69% of the clusters of four that were let down on it. Such structures are many, so a lower one may well have been missed, for the lone adatom too.", "The program questioned the state or energy of the free atom in PBEsol (fractionally_occupied_shell)."]}, "run_times": ["relaxations with a learned potential, and not DFT, 3 runs (109 to 110 atoms): 8 to 16 s each on one shared H100.", "search for a cluster's structures on the learned potential PET-MAD-S v1.6.0, 2 runs (109 to 110 atoms): 438 to 584 s each on 8 vCPUs (AMD EPYC, Intel Xeon).", "search for a cluster's structures on the learned potential PET-OMat-S v1.0.0, 2 runs (109 to 110 atoms): 274 to 473 s each on 8 vCPUs (AMD EPYC, Intel Xeon).", "r²SCAN+rVV10 points of a first look at a cluster, in the DFT code, 13 runs (109 to 110 atoms): 11 to 23 s each on one H100.", "r²SCAN+rVV10 points of a first look at a cluster (first steps chosen on PET-MAD-S v1.6.0, corrected to them), in the DFT code, 6 runs (109 to 110 atoms): 21 to 26 s each on one H100.", "r²SCAN+rVV10 points of a first look at a cluster (first steps chosen on PET-OMat-S v1.0.0, corrected to them), in the DFT code, 5 runs (109 to 110 atoms): 18 to 27 s each on one H100.", "r²SCAN+rVV10 points that relax a cluster (first steps chosen on PET-MAD-S v1.6.0, corrected to them), in the DFT code (110 atoms): 26 s on one H100.", "r²SCAN+rVV10 points that relax a cluster, with the search for lower states (first steps chosen on PET-MAD-S v1.6.0, corrected to them), in the DFT code (110 atoms): 61 s on one H100.", "RPBE points that relax a cluster, with the search for lower states (first steps chosen on PET-MAD-S v1.6.0, corrected to them), in the DFT code (110 atoms): 61 s on one H100.", "PBEsol points that relax a cluster, with the search for lower states (first steps chosen on PET-MAD-S v1.6.0, corrected to them), in the DFT code (110 atoms): 43 s on one H100.", "r²SCAN+rVV10 single points of a cluster lifted off its slab, with the search for lower states, in the DFT code (2 atoms): 22 s on one H100.", "r²SCAN+rVV10 relaxation of a clean slab (108 atoms): 663 s on 16 vCPUs (AMD EPYC).", "test of whether clusters break a slab's bonds, on the learned potential PET-MAD-S v1.6.0 (112 atoms): 294 s on 4 vCPUs (AMD EPYC).", "test of whether clusters break a slab's bonds, on the learned potential PET-OMat-S v1.0.0 (112 atoms): 222 s on 4 vCPUs (AMD EPYC).", "drawing of a cluster's random starts, 5 runs (109 to 111 atoms): 3 to 4 s each on 4 vCPUs (AMD EPYC, Intel Xeon).", "r²SCAN+rVV10 points that relax a cluster, with the search for lower states, in the DFT code, 2 runs (109 atoms): 115 to 255 s each on one H100.", "RPBE relaxation of a clean slab, 2 runs (108 atoms): 31 to 391 s each on 16 vCPUs (AMD EPYC).", "RPBE points that relax a cluster, with the search for lower states, in the DFT code, 2 runs (109 atoms): 93 to 99 s each on one H100.", "PBEsol relaxation of a clean slab, 2 runs (108 atoms): 29 to 458 s each on 16 vCPUs (AMD EPYC).", "PBEsol points that relax a cluster, with the search for lower states, in the DFT code, 2 runs (109 atoms): 60 to 62 s each on one H100.", "r²SCAN+rVV10 single point of a clean slab, with the search for lower states, in the DFT code (108 atoms): 564 s on 16 vCPUs (AMD EPYC).", "r²SCAN+rVV10 states of a free atom in the DFT code (1 atoms): 95 s on 8 vCPUs (AMD EPYC).", "r²SCAN+rVV10 relaxation of a bulk metal in the DFT code (1 atoms): 14 s on 8 vCPUs (AMD EPYC).", "RPBE single point of a clean slab, with the search for lower states, in the DFT code (108 atoms): 277 s on 16 vCPUs (AMD EPYC).", "RPBE states of a free atom in the DFT code (1 atoms): 28 s on 8 vCPUs (AMD EPYC).", "RPBE relaxation of a bulk metal in the DFT code (1 atoms): 11 s on 8 vCPUs (AMD EPYC).", "PBEsol single point of a clean slab, with the search for lower states, in the DFT code (108 atoms): 286 s on 16 vCPUs (AMD EPYC).", "PBEsol states of a free atom in the DFT code (1 atoms): 17 s on 8 vCPUs (AMD EPYC).", "PBEsol relaxation of a bulk metal in the DFT code (1 atoms): 14 s on 8 vCPUs (AMD EPYC)."]}